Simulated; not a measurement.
{"formula": "Sc11Mg13", "space_group": "Cmmm", "property": "orbital make-up of the electronic states", "method": {"name": "r²SCAN, with Löwdin's projections of the states", "program": "our DFT code", "known_error": "In our tests on 61 crystals, our DFT code and VASP agreed within 0.05 eV on a centre and 1 point on a share nine times in ten, but another choice of orbitals often changes a share by 10 to 60% of itself, and typically moves a centre by 0.1 eV, or by 0.3 for an early metal's d and 0.7 for a metal's p."}, "notes": ["Our DFT code projects the states on free atoms' orbitals, made orthogonal by Löwdin's method, and our own script averages over energy, so counts and shares are approximate.", "A shell's centre is the mean energy of the middle 80% of its filled states, over all its element's atoms, and its marks are the means around their 10% and 90% points. Its count includes its share of the bonds, so a formally empty shell has one too.", "Energies are from the Fermi level, and states are counted down to −17 eV. A shell may have gaps between its marks, so its centre is a mean and needn't be a level. Weight in a distant band can pull a mark far out, and the centre too.", "Densities of states are of both spins, and are converged to about 5%, except beside narrow peaks and in dips. Those at the Fermi level are averaged over about 0.1 eV, so beside a steep edge they take in its tail.", "The rest of the states lies in shells that aren't named, such as most elements' outer s, or in no orbital, as between the atoms. Most metals' empty p shells aren't projected on, so their neighbours' counts and shares take in part of that weight.", "The d shell of Sc is wide enough to take in part of the neighbours' states, so its weight in the filled states and at the Fermi level can be too high."], "caution": "The crystal's structure or ground state is in some doubt; see the notes after the results.", "structure": {"cell": {"a": 14.452, "b": 21.483, "c": 3.592}, "sites": [["Sc", "2a", 0, 0, 0], ["Sc", "4g", 0.2482, 0, 0], ["Sc", "4i", 0, 0.1659, 0], ["Sc", "4i", 0, 0.3305, 0], ["Sc", "8p", 0.2484, 0.3334, 0], ["Mg", "2b", 0.5, 0, 0], ["Mg", "8q", 0.1223, 0.418, 0.5], ["Mg", "8q", 0.1251, 0.0834, 0.5], ["Mg", "8q", 0.1261, 0.2486, 0.5]], "relaxed_in": "r²SCAN", "starting_structure": "a guess, made by putting other elements into another crystal's structure, and relaxing or resizing it with learned potentials"}, "values": {"filled_shells": {"Sc 3d": {"electrons_per_atom": 2.1, "centre_eV": -0.9, "lower_mark_eV": -2.5, "upper_mark_eV": -0.1}}, "states_at_the_fermi_level_per_eV_per_atom": 0.8, "mean_states_per_eV_per_atom_in_ranges_from_the_fermi_level": {"−1.5 to 0 eV": 0.8, "−0.3 to 0 eV": 1.03, "0 to 0.3 eV": 0.75, "0 to 1.5 eV": 0.87}, "shares_at_the_fermi_level_percent": {"Sc 3d": 73, "the rest": 27}, "states_at_the_fermi_level_per_eV_per_atom_of_its_element": {"Sc 3d": 1.27}}, "ground_state": {"method": "r²SCAN", "program": "our DFT code", "energy_above_hull_meV_per_atom": 1, "magnetic_order": "ferrimagnetic", "kind_of_order_is_decided_in_this_method": false}, "notes_on_the_results": {"notes": ["Within 1.5 eV of the Fermi level the density of states, per eV and atom and averaged over about 0.1 eV, is highest (1.43) at the upper end of that range. Within 1.5 eV of the Fermi level it is lowest (0.45) at the lower end of that range.", "The remaining notes are on the crystal's structure and ground state.", "The magnetic order is undecided, since the lowest states are too close to rank with confidence. DFT often gives a metal weak moments that the real one lacks, so this one's may not be real."]}, "run_times": {"this_property": ["Our DFT code, r²SCAN single point with density of states (24 atoms, 90 k-points, 648-point k-mesh for the density of states, spin-polarised): 2.2 min on 16 vCPUs (AMD EPYC)."]}}